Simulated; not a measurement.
{"property": "segregation of a dopant, solute or vacancy to a planar fault", "host": "Ru", "host_structure": "hcp", "fault": "top of the slip by 1/3[-1 2 -1 0] on (1 0 -1 0)", "guest": "Mg on a site of Ru", "series": ["Guests on sites of Ru at the top of the slip by 1/3[-1 2 -1 0] on (1 0 -1 0) in hcp Ru"], "definition": "A segregation energy is that of the cell with the guest at a site, less that with it at the reference, 10.2 Å from the fault's middle. A negative one means that the fault binds the guest. The crystal has slipped by 0.40 of the vector, where its energy is highest, so a negative one lowers the barrier to slip.", "method": "r²SCAN, with plane waves and PAW, in a fixed periodic cell of 144 sites, in which the faults lie 21 Å apart and the guest 10.1 Å from its images. The learned potential PET-MAD, which knows no charge, relaxed 15 starts, with the guest or its neighbours pushed off each site. r²SCAN relaxed every atom, from each ideal site, keeping each start's symmetry, with each atomic plane's centre held sideways. The plane waves faded out smoothly about a cutoff of 450 eV, with Gaussian smearing of 0.2 eV, and energies are taken to zero width. It was relaxed on 4×4×1 k-points, and its energy is on 6×6×2. The DFT code's search for lower electronic states ran on each final structure, on the coarser mesh, and included magnetic ones. PBEsol and RPBE repeated the main sites as single points on r²SCAN's structures, at 360 and 360 eV. The structures were scaled by 0.996 for PBEsol and 1.011 for RPBE, which brings the pure host to that functional's own volume. There is no spin–orbit coupling, and no vibration or temperature. Neighbours are listed out to 3.22 Å, or to 1.22 times the nearest one's distance if that is more.", "known_errors": "These segregation energies haven't been checked against measurements. Wider or longer cells, or denser k-meshes, moved the energies of ten substitutional solutes in nonmagnetic elemental metals by 0.005 eV (5%) on average, and at most by 0.02. Larger cells weren't tried in compounds. A search with three times the starts and no symmetry changed one of 13 cases drawn at random, none of them an interstitial, by over 0.01 eV. That was Ni in TiN, by 0.06, which can leave its site in several directions. A metal's expansion is an estimate, corrected by the finer mesh's stress and a guessed stiffness, and can differ by 0.05 Å from its relaxed structure's.", "segregation_energy_on_the_site_nearest_the_fault's_middle_eV": {"r2SCAN": -0.607, "PBEsol": -0.62, "RPBE": -0.577}, "agreement": "The methods agree on the sign. They span 0.043, or 7% of their mean size.", "sites": [{"height_ang": -0.83, "segregation_energy_eV": {"r2SCAN": -0.607, "PBEsol": -0.62, "RPBE": -0.577}, "r2SCAN": {"without_the_guest": {"neighbours_ang": "1 Ru at 2.570, 4 Ru at 2.678, 2 Ru at 2.704, 2 Ru at 2.724, 2 Ru at 2.911, 2 Ru at 3.152", "bader_charge_e": 0.0}, "neighbours_ang": "1 Ru at 2.561, 2 Ru at 2.732, 2 Ru at 2.739, 1 Ru at 2.753, 1 Ru at 2.769, 1 Ru at 2.794, 1 Ru at 2.806, 2 Ru at 2.923, 2 Ru at 3.136", "move_off_the_site_ang": 0.05, "bader_charge_e": 1.6, "segregation_on_the_coarser_mesh_eV": -0.604}}, {"height_ang": -1.73, "segregation_energy_eV": {"r2SCAN": -0.588, "PBEsol": -0.592, "RPBE": -0.541}, "r2SCAN": {"without_the_guest": {"neighbours_ang": "1 Ru at 2.570, 2 Ru at 2.589, 2 Ru at 2.639, 4 Ru at 2.678, 2 Ru at 2.704", "bader_charge_e": 0.0}, "neighbours_ang": "1 Ru at 2.575, 2 Ru at 2.667, 1 Ru at 2.708, 1 Ru at 2.724, 3 Ru at 2.735, 1 Ru at 2.753, 2 Ru at 2.771", "move_off_the_site_ang": 0.07, "bader_charge_e": 1.59, "segregation_on_the_coarser_mesh_eV": -0.595}}, {"height_ang": -3.2, "segregation_energy_eV": {"r2SCAN": -0.111}, "r2SCAN": {"without_the_guest": {"neighbours_ang": "2 Ru at 2.589, 4 Ru at 2.647, 2 Ru at 2.704, 4 Ru at 2.725", "bader_charge_e": 0.01}, "neighbours_ang": "2 Ru at 2.664, 4 Ru at 2.683, 1 Ru at 2.736, 2 Ru at 2.742, 3 Ru at 2.755", "move_off_the_site_ang": 0.03, "bader_charge_e": 1.6, "segregation_on_the_coarser_mesh_eV": -0.141}}, {"height_ang": -8.68, "segregation_energy_eV": {"r2SCAN": 0.002}, "r2SCAN": {"without_the_guest": {"neighbours_ang": "6 Ru at 2.642, 2 Ru at 2.696, 4 Ru at 2.704", "bader_charge_e": 0.0}, "neighbours_ang": "6 Ru at 2.689, 4 Ru at 2.737, 2 Ru at 2.742", "move_off_the_site_ang": 0.01, "bader_charge_e": 1.6, "segregation_on_the_coarser_mesh_eV": 0.006}}, {"height_ang": 10.25, "role": "the reference", "stands_at_eV": 0.0, "r2SCAN": {"without_the_guest": {"neighbours_ang": "6 Ru at 2.642, 6 Ru at 2.705", "bader_charge_e": 0.0}, "neighbours_ang": "6 Ru at 2.688, 2 Ru at 2.739, 3 Ru at 2.746, 1 Ru at 2.750", "move_off_the_site_ang": 0.01, "bader_charge_e": 1.6}}], "relaxation_volume_at_the_reference_from_the_cell's_pressure_r2SCAN_ang3": 2.5, "clean_fault_r2SCAN": {"energy_mJ_per_m2": 1213, "expansion_along_the_normal_ang": 0.19, "volume_for_each_site_ang3": 13.62}, "perfect_crystal_r2SCAN": {"space_group": "P6_3/mmc (194)", "unstrained_cell_to_which_the_indices_refer": {"a_ang": 2.704, "b_ang": 2.704, "c_ang": 4.263, "alpha": 90.0, "beta": 90.0, "gamma": 120.0}, "bulk_modulus_at_fixed_shape_and_sites_GPa": 338}, "structures_r2SCAN": {"about": "The atoms are those nearest the guest, in Å from it, with z along the fault's normal.", "cell_ang": [[5.409, -8.525, 0.0], [5.409, 8.525, 0.0], [0.27, 0.0, 21.272]], "at_a_height_of_-0.83_ang": ["Mg 0.000 0.000 0.000", "Ru 0.268 0.000 2.547", "Ru 1.336 2.180 -0.961", "Ru 1.336 -2.180 -0.961", "Ru -1.350 2.181 -0.962", "Ru -1.350 -2.181 -0.962", "Ru 2.753 0.000 -0.032", "Ru -2.769 0.000 -0.042", "Ru -1.363 0.000 -2.439", "Ru 1.356 0.000 -2.457", "Ru -1.100 2.186 1.598", "Ru -1.100 -2.186 1.598", "Ru 1.629 2.140 1.612", "Ru 1.629 -2.140 1.612", "Ru -2.413 0.000 2.498", "Ru -0.005 2.120 -3.216", "Ru -0.005 -2.120 -3.216", "Ru 2.965 0.000 2.511", "Ru -0.007 4.267 -0.051", "Ru -0.007 -4.267 -0.051", "Ru 0.266 2.147 3.968", "Ru 0.266 -2.147 3.968", "Ru -3.784 -2.106 1.613", "Ru -3.784 2.106 1.613", "Ru -4.058 -2.139 -0.947", "Ru -4.058 2.139 -0.947", "Ru 2.700 2.130 -3.221", "Ru 2.700 -2.130 -3.221", "Ru 4.049 0.000 -2.417", "Ru -2.710 -2.130 -3.222"], "at_the_reference": ["Mg 0.000 0.000 0.000", "Ru -1.363 -2.175 0.796", "Ru -1.363 2.175 0.796", "Ru 1.362 -2.175 0.796", "Ru 1.362 2.175 0.796", "Ru 0.000 -2.183 -1.571", "Ru 0.000 2.183 -1.571", "Ru -1.374 0.000 -2.369", "Ru 1.374 0.000 -2.369", "Ru 2.745 0.000 0.004", "Ru -2.745 0.000 0.004", "Ru 1.367 0.000 2.385", "Ru -1.368 0.000 2.385", "Ru 2.697 -2.132 -1.552", "Ru 2.697 2.132 -1.552", "Ru -2.697 -2.132 -1.552", "Ru -2.697 2.132 -1.552", "Ru 0.000 -2.124 3.124", "Ru 0.000 2.124 3.124", "Ru 0.000 4.251 0.010", "Ru 0.000 -4.251 0.010", "Ru -1.353 -2.138 -3.895", "Ru -1.353 2.138 -3.895", "Ru 1.352 -2.138 -3.895", "Ru 1.352 2.138 -3.895", "Ru 4.059 -2.138 0.786", "Ru 4.059 2.138 0.786", "Ru -2.705 -2.134 3.140", "Ru -2.705 2.134 3.140", "Ru 2.705 -2.135 3.140"]}, "run_times": ["r²SCAN relaxation of the perfect crystal, in the DFT code (2 atoms): 19 s on 8 vCPUs (AMD EPYC).", "r²SCAN single points of the perfect crystal, in the DFT code (18 atoms): 277 s on 8 vCPUs (AMD EPYC).", "r²SCAN relaxations and single points along a slip, in the DFT code (18 atoms): 1,127 s on 16 vCPUs (AMD EPYC).", "a search of a guest's sites and forms on the learned potential PET-MAD (144 atoms): 45 s on 16 vCPUs (Intel Xeon).", "r²SCAN runs of the wide cell without a guest, in the DFT code, 2 runs (144 atoms): 115 to 1,258 s each on 16 vCPUs (AMD EPYC).", "r²SCAN relaxation and single point of a guest at one site, in the DFT code, 5 runs (144 atoms): 2,325 to 4,213 s each on 16 vCPUs (AMD EPYC, Intel Xeon).", "PBEsol search for the perfect crystal's volume, in the DFT code (2 atoms): 7 s on 8 vCPUs (AMD EPYC).", "PBEsol single points on r²SCAN's structures, in the DFT code, 3 runs (144 atoms): 798 to 1,247 s each on 16 vCPUs (Intel Xeon).", "RPBE search for the perfect crystal's volume, in the DFT code (2 atoms): 9 s on 8 vCPUs (AMD EPYC).", "RPBE single points on r²SCAN's structures, in the DFT code, 3 runs (144 atoms): 752 to 1,009 s each on 16 vCPUs (AMD EPYC, Intel Xeon)."]}